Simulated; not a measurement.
{"material": "R3m MoS₂(0001) on Pca2₁ CoAsS(120)", "family": "junctions of semiconductors and insulators", "design": {"substrate": "CoAsS", "film": "MoS2 R3m", "fit": 1}, "method": "One abrupt interface between two stoichiometric slabs in vacuum, at 0 K, with the film strained to the substrate. Indices are on the axes of each space group's standard setting. Each crystal was relaxed beforehand in r²SCAN+rVV10 in VASP. The learned potential PET-MAD ranked its faces and endings, and with D3 chose the arrangement, and but for magnetic metals and some other magnets set the film's thinning and inner displacements and each slab's far face, which DFT holds as they are. r²SCAN+rVV10 in our DFT code (PAW, 480 eV, dipole correction) relaxed up to 6 Å on each side of the interface, and the same atoms of each slab alone, for up to three pairs of endings. The values are those of the pair with the highest work of separation less the cost of its two cuts, which is the potential's less what the bare slabs gain in DFT. Band edges are those of the unstrained bulk crystals in HSE06, plus any spin–orbit shift from r²SCAN in VASP, lined up by the atoms' potentials in each slab's middle, and followed to the interface along any field there.", "check_against_measurements": {"summary": "The valence offsets were compared with published measurements on 103 pairs, whatever face was measured, and the conduction offsets on 40, many of them derived from measured gaps. They were 0.91 and 0.93 eV off (root mean square). Half of the valence offsets were within 0.38 eV, but 19 missed by over 1 eV, and the worst by 3.9 eV. Sorted afterwards, those with a face that is said to be made neutral by a partly filled plane, or with a warning of a field, did no better than predicting no change, and those with a gap of over 6 eV were about 1.2 eV off. The work and the dipole are unchecked. About a fifth of the library was added after this comparison: most of its magnets, ordered alloys and semimetals, every crystal of over 24 atoms, and those with Pr, Nd or a noble gas.", "properties": {"valence offset": {"bar": "missed, with a mean error in a change of 0.92 eV, against a bar of 0.35 and 1.76 for predicting no change", "least_change_taken_as_resolved": "0.95 eV"}, "conduction offset": {"bar": "missed, with a mean error in a change of 0.70 eV, against a bar of 0.35 and 1.42 for predicting no change", "least_change_taken_as_resolved": "0.95 eV"}}}, "known_limit": "Our DFT code often warns that a k-mesh, which is shifted off Γ, lacks the crystal's symmetry. For 107 bulk crystals with that warning, the HSE06 gaps were within 0.1 eV of VASP's. Its effect on the slabs is untested.", "warnings": ["Nothing tests how far the two crystals would react in time, or whether this interface could be grown. Other faces, endings or oxygen contents can give very different values."], "caution": "Some of these results are doubtful; see the notes after them.", "substrate": {"formula": "CoAsS", "space_group": "Pca2_1", "lattice_lengths_A": [5.544, 5.55, 5.539], "face": "(120)", "cells_in_the_ending": 1, "outer_planes_before_relaxing": "CoS, As₂S at 0.6 Å, Co₂ at 1.5 Å, As₂S₂ at 2.5 Å (the cut goes through a plane of CoAs₂S₂, and leaves it partly filled, with CoS)", "on_the_relaxed_bare_face": "each element's outermost atom lies at a depth of 0.0 Å for S, 0.4 Å for Co and 0.5 Å for As", "hse06_gap_eV": 1.78, "r2scan_rvv10_gap_without_spin_orbit_coupling_eV": 1.12, "spin_orbit_coupling_included": true, "bare_ionisation_energy_eV": 5.74, "bare_electron_affinity_eV": 3.96}, "film": {"formula": "MoS2", "space_group": "R3m", "lattice_lengths_A": [3.178, 3.178, 18.608], "face": "(0001)", "cells_in_the_ending": 1, "outer_planes_before_relaxing": "S, Mo at 1.6 Å", "on_the_relaxed_bare_face": "each element's outermost atom lies at a depth of 0.0 Å for S and 1.6 Å for Mo", "note": "The lattice lengths are the unstrained crystal's, and the bare levels the strained film's.", "hse06_gap_eV": 1.41, "r2scan_rvv10_gap_without_spin_orbit_coupling_eV": 1.02, "spin_orbit_coupling_included": true, "bare_ionisation_energy_eV": 5.69, "bare_electron_affinity_eV": 4.28}, "fit": "8 cells of MoS₂(0001) on 1 of CoAsS(120), with [10-10] along [001], in 68.7 Å² and 204 atoms; the film is strained by +0.6% and −2.5% in the plane and +0.9% along its normal", "values": {"valence_offset_eV": 0.12, "conduction_offset_eV": -0.25, "work_of_separation_J_per_m2": 0.31, "shortest_distance_across_A": 2.63, "interface_dipole_eV": 0.07, "alignment": "between types I and II, as the two valence edges are nearly level"}, "standard_errors": {}, "definitions": {"valence_offset_eV": "The film's valence edge less the substrate's.", "conduction_offset_eV": "The film's conduction edge less the substrate's.", "work_of_separation_J_per_m2": "The energy to part the interface into two relaxed slabs, with the film still strained.", "shortest_distance_across_A": "The shortest distance between an atom of the substrate and one of the film.", "interface_dipole_eV": "How far joining raises the film's levels against the substrate's, from where a common vacuum level puts them."}, "search": ["the learned potential PET-MAD, with D3's dispersion, relaxed 32 placings, and has a work of separation of 0.40 J/m² for this one", "CoAsS ends, before relaxing and in one cell of its face, in CoS, As₂S at 0.6 Å, Co₂ at 1.5 Å, As₂S₂ at 2.5 Å (the cut goes through a plane of CoAs₂S₂, and leaves it partly filled, with CoS)", "MoS₂ ends, before relaxing and in one cell of its face, in S, Mo at 1.6 Å"], "other_endings": [], "bonding": "shortest distance across 2.63 Å (S–Co, the film's atom first); contacts within 1.17 times their covalent radii and 0.7 Å of both atoms' shortest: S–Co 1.5 per nm² at 2.63 Å", "structure": {"cell_A": [[5.539, 0.0, 0.0], [0.0, 12.399, 0.0], [0.0, 0.0, 60.48]], "symbols": "S Co As As S Co Co S As S As Co Co As S As S Co Co S As S As Co Co As S As S Co Co S As S As Co Co As S As S Co Co S As S As Co Co As S As S Co Co S As S As Co Co As S As S Co Co S As S As Co Co As S As S Co Co S As S As Co Co As S As S Co Co S As S As Co Co As S As S Co Co S As As Co S S Mo S S Mo S S Mo S S Mo S S Mo S S Mo S S Mo S S Mo S S Mo S S Mo S S Mo S S Mo S S Mo S S Mo S S Mo S S Mo S S Mo S S Mo S S Mo S S Mo S S Mo S S Mo S S Mo S S Mo S S Mo S S Mo S S Mo S S Mo S S Mo S S Mo S S Mo S S Mo S", "substrate_atoms": 108, "positions_from_the_learned_potential_A": [[3.46, 7.25, 6.8], [5.45, 7.91, 7.25], [1.94, 8.9, 7.55], [1.96, 11.44, 7.32], [0.72, 5.93, 7.46], [2.7, 5.72, 8.33], [0.09, 11.59, 8.58], [3.46, 11.46, 9.13], [4.84, 5.23, 9.15], [3.49, 2.22, 9.25], [4.84, 8.38, 9.34], [5.49, 3.01, 9.63], [2.76, 9.31, 9.71], [2.09, 3.95, 9.77], [0.68, 10.12, 9.97], [2.09, 7.1, 9.99], [0.71, 0.9, 9.83], [2.78, 0.62, 10.71], [5.53, 6.78, 10.91], [3.45, 6.49, 11.72], [4.9, 0.32, 11.66], [3.45, 9.65, 11.78], [4.87, 3.44, 11.76], [0.01, 10.47, 12.05], [2.77, 4.38, 12.09], [2.13, 11.44, 12.34], [0.68, 5.2, 12.35], [2.12, 2.15, 12.37], [0.67, 8.32, 12.42], [2.77, 8.05, 13.23], [0.0, 1.84, 13.35], [3.44, 1.56, 14.18], [4.89, 7.75, 14.19], [3.44, 4.69, 14.23], [4.89, 10.88, 14.24], [0.0, 5.52, 14.5], [2.77, 11.82, 14.57], [2.12, 6.46, 14.83], [0.67, 0.25, 14.84], [2.12, 9.59, 14.88], [0.67, 3.38, 14.89], [2.77, 3.09, 15.71], [0.0, 9.29, 15.84], [3.44, 9.0, 16.66], [4.89, 2.79, 16.67], [3.44, 12.13, 16.71], [4.89, 5.92, 16.72], [0.0, 0.56, 16.98], [2.77, 6.86, 17.05], [2.12, 1.5, 17.31], [0.67, 7.69, 17.32], [2.12, 4.63, 17.36], [0.67, 10.82, 17.37], [2.77, 10.53, 18.2], [0.0, 4.33, 18.32], [3.44, 4.04, 19.14], [4.89, 10.23, 19.15], [3.44, 7.17, 19.2], [4.89, 0.96, 19.2], [0.0, 8.0, 19.46], [2.77, 1.9, 19.53], [2.12, 8.94, 19.79], [0.67, 2.73, 19.8], [2.12, 12.07, 19.85], [0.67, 5.86, 19.85], [2.77, 5.58, 20.68], [0.0, 11.77, 20.8], [3.44, 11.49, 21.62], [4.89, 5.28, 21.63], [3.44, 2.21, 21.68], [4.89, 8.4, 21.68], [0.0, 3.04, 21.94], [2.77, 9.34, 22.01], [2.12, 3.99, 22.28], [0.67, 10.18, 22.28], [2.12, 7.11, 22.33], [0.67, 0.9, 22.33], [2.77, 0.62, 23.16], [0.0, 6.81, 23.28], [3.43, 6.53, 24.1], [4.89, 0.31, 24.13], [3.44, 9.66, 24.16], [4.9, 3.42, 24.17], [5.53, 10.48, 24.42], [2.78, 4.39, 24.48], [2.1, 11.42, 24.75], [0.68, 5.21, 24.73], [2.13, 2.14, 24.85], [0.68, 8.37, 24.79], [2.75, 8.08, 25.62], [0.01, 1.84, 25.8], [3.47, 1.55, 26.66], [4.85, 7.75, 26.51], [3.44, 4.73, 26.57], [4.86, 10.93, 26.72], [5.51, 5.54, 26.82], [2.72, 11.86, 26.87], [2.08, 6.49, 27.24], [0.72, 0.25, 27.27], [2.1, 9.65, 27.34], [0.67, 3.4, 27.37], [2.83, 3.22, 27.91], [5.49, 9.16, 28.14], [3.52, 8.99, 29.03], [4.69, 3.38, 29.14], [4.71, 5.92, 28.96], [2.72, 6.98, 29.42], [0.71, 7.65, 29.5], [0.01, 2.45, 53.68], [3.71, 2.45, 52.11], [0.01, 2.45, 50.55], [0.95, 0.89, 47.52], [4.66, 0.89, 45.96], [0.96, 0.9, 44.39], [4.65, 0.89, 41.26], [0.04, 2.44, 39.7], [4.65, 0.9, 38.14], [0.06, 2.45, 35.12], [3.76, 2.43, 33.55], [0.07, 2.41, 32.01], [0.01, 5.55, 53.68], [3.71, 5.55, 52.11], [0.01, 5.55, 50.55], [0.95, 3.99, 47.52], [4.66, 3.99, 45.96], [0.96, 4.0, 44.39], [4.65, 3.99, 41.26], [0.04, 5.54, 39.7], [4.65, 4.0, 38.14], [0.05, 5.55, 35.09], [3.75, 5.54, 33.51], [0.06, 5.52, 31.99], [2.78, 4.0, 53.68], [0.94, 4.0, 52.11], [2.78, 4.0, 50.55], [3.72, 2.44, 47.52], [1.89, 2.44, 45.96], [3.72, 2.45, 44.39], [1.88, 2.44, 41.26], [2.81, 3.99, 39.7], [1.88, 2.45, 38.14], [2.83, 4.0, 35.1], [0.99, 3.98, 33.54], [2.82, 3.97, 31.97], [0.01, 8.65, 53.68], [3.71, 8.65, 52.11], [0.01, 8.65, 50.55], [0.95, 7.09, 47.52], [4.66, 7.09, 45.96], [0.96, 7.1, 44.39], [4.65, 7.09, 41.26], [0.04, 8.64, 39.7], [4.65, 7.1, 38.14], [0.04, 8.62, 35.11], [3.73, 8.64, 33.53], [0.04, 8.68, 32.03], [2.78, 7.1, 53.68], [0.94, 7.1, 52.11], [2.78, 7.1, 50.55], [3.72, 5.54, 47.52], [1.89, 5.54, 45.96], [3.72, 5.55, 44.39], [1.88, 5.54, 41.26], [2.81, 7.09, 39.7], [1.88, 5.55, 38.14], [2.82, 7.08, 35.08], [0.99, 7.09, 33.51], [2.83, 7.07, 31.89], [0.01, 11.75, 53.68], [3.71, 11.75, 52.11], [0.01, 11.75, 50.55], [0.95, 10.19, 47.52], [4.66, 10.19, 45.96], [0.96, 10.2, 44.39], [4.65, 10.19, 41.26], [0.04, 11.74, 39.7], [4.65, 10.2, 38.14], [0.05, 11.74, 35.14], [3.75, 11.74, 33.56], [0.05, 11.74, 32.0], [2.78, 10.2, 53.68], [0.94, 10.2, 52.11], [2.78, 10.2, 50.55], [3.72, 8.64, 47.52], [1.89, 8.64, 45.96], [3.72, 8.65, 44.39], [1.88, 8.64, 41.26], [2.81, 10.19, 39.7], [1.88, 8.65, 38.14], [2.83, 10.18, 35.12], [0.98, 10.2, 33.58], [2.8, 10.21, 32.0], [2.78, 0.9, 53.68], [0.94, 0.9, 52.11], [2.78, 0.9, 50.55], [3.72, 11.74, 47.52], [1.89, 11.74, 45.96], [3.72, 11.75, 44.39], [1.88, 11.74, 41.26], [2.81, 0.89, 39.7], [1.88, 11.75, 38.14], [2.83, 0.9, 35.12], [0.99, 0.88, 33.57], [2.83, 0.89, 31.99]], "relaxed_positions_A": [[3.46, 7.25, 6.8], [5.45, 7.91, 7.25], [1.94, 8.9, 7.55], [1.96, 11.44, 7.32], [0.72, 5.93, 7.46], [2.7, 5.72, 8.33], [0.09, 11.59, 8.58], [3.46, 11.46, 9.13], [4.84, 5.23, 9.15], [3.49, 2.22, 9.25], [4.84, 8.38, 9.34], [5.49, 3.01, 9.63], [2.76, 9.31, 9.71], [2.09, 3.95, 9.77], [0.68, 10.12, 9.97], [2.09, 7.1, 9.99], [0.71, 0.9, 9.83], [2.78, 0.62, 10.71], [5.53, 6.78, 10.91], [3.45, 6.49, 11.72], [4.9, 0.32, 11.66], [3.45, 9.65, 11.78], [4.87, 3.44, 11.76], [0.01, 10.47, 12.05], [2.77, 4.38, 12.09], [2.13, 11.44, 12.34], [0.68, 5.2, 12.35], [2.12, 2.15, 12.37], [0.67, 8.32, 12.42], [2.77, 8.05, 13.23], [0.0, 1.84, 13.35], [3.44, 1.56, 14.18], [4.89, 7.75, 14.19], [3.44, 4.69, 14.23], [4.89, 10.88, 14.24], [0.0, 5.52, 14.5], [2.77, 11.82, 14.57], [2.12, 6.46, 14.83], [0.67, 0.25, 14.84], [2.12, 9.59, 14.88], [0.67, 3.38, 14.89], [2.77, 3.09, 15.71], [0.0, 9.29, 15.84], [3.44, 9.0, 16.66], [4.89, 2.79, 16.67], [3.44, 12.13, 16.71], [4.89, 5.92, 16.72], [0.0, 0.56, 16.98], [2.77, 6.86, 17.05], [2.12, 1.5, 17.31], [0.67, 7.69, 17.32], [2.12, 4.63, 17.36], [0.67, 10.82, 17.37], [2.77, 10.53, 18.2], [0.0, 4.33, 18.32], [3.44, 4.04, 19.14], [4.89, 10.23, 19.15], [3.44, 7.17, 19.2], [4.89, 0.96, 19.2], [0.0, 8.0, 19.46], [2.77, 1.9, 19.53], [2.12, 8.94, 19.79], [0.67, 2.73, 19.8], [2.12, 12.07, 19.85], [0.67, 5.86, 19.85], [2.77, 5.58, 20.68], [0.0, 11.77, 20.8], [3.44, 11.49, 21.62], [4.89, 5.28, 21.63], [3.44, 2.21, 21.68], [4.89, 8.4, 21.68], [0.0, 3.04, 21.94], [2.77, 9.34, 22.01], [2.12, 3.99, 22.28], [0.67, 10.18, 22.28], [2.12, 7.11, 22.33], [0.67, 0.9, 22.33], [2.77, 0.62, 23.16], [0.0, 6.81, 23.28], [3.43, 6.53, 24.09], [4.89, 0.31, 24.13], [3.44, 9.66, 24.16], [4.89, 3.42, 24.17], [5.53, 10.49, 24.44], [2.77, 4.38, 24.48], [2.1, 11.42, 24.74], [0.67, 5.21, 24.72], [2.13, 2.14, 24.85], [0.67, 8.36, 24.79], [2.76, 8.08, 25.63], [0.01, 1.84, 25.8], [3.49, 1.55, 26.64], [4.86, 7.73, 26.5], [3.44, 4.74, 26.55], [4.89, 10.91, 26.72], [5.52, 5.53, 26.83], [2.74, 11.84, 26.88], [2.09, 6.46, 27.23], [0.75, 0.25, 27.26], [2.13, 9.63, 27.35], [0.66, 3.4, 27.36], [2.82, 3.26, 27.92], [5.52, 9.12, 28.13], [3.56, 8.94, 29.02], [4.72, 3.35, 29.18], [4.74, 5.85, 28.99], [2.76, 6.94, 29.4], [0.76, 7.62, 29.52], [0.01, 2.45, 53.85], [3.71, 2.45, 52.29], [0.01, 2.46, 50.73], [0.95, 0.9, 47.7], [4.65, 0.9, 46.13], [0.95, 0.9, 44.57], [4.64, 0.9, 41.44], [0.03, 2.45, 39.88], [4.64, 0.9, 38.32], [0.08, 2.47, 35.22], [3.78, 2.45, 33.65], [0.09, 2.43, 32.11], [0.01, 5.55, 53.85], [3.71, 5.55, 52.29], [0.01, 5.56, 50.73], [0.95, 4.0, 47.7], [4.65, 4.0, 46.13], [0.95, 4.0, 44.57], [4.64, 4.0, 41.44], [0.03, 5.55, 39.88], [4.64, 4.0, 38.32], [0.07, 5.56, 35.19], [3.78, 5.55, 33.62], [0.09, 5.55, 32.08], [2.78, 4.0, 53.85], [0.94, 4.0, 52.29], [2.78, 4.01, 50.73], [3.72, 2.45, 47.7], [1.88, 2.45, 46.13], [3.72, 2.45, 44.57], [1.87, 2.45, 41.44], [2.8, 4.0, 39.88], [1.87, 2.45, 38.32], [2.85, 4.01, 35.2], [1.01, 4.0, 33.64], [2.85, 3.99, 32.06], [0.01, 8.65, 53.85], [3.71, 8.65, 52.29], [0.01, 8.66, 50.73], [0.95, 7.1, 47.7], [4.65, 7.1, 46.13], [0.95, 7.1, 44.57], [4.64, 7.1, 41.44], [0.03, 8.65, 39.88], [4.64, 7.1, 38.32], [0.06, 8.64, 35.22], [3.76, 8.66, 33.65], [0.05, 8.7, 32.12], [2.78, 7.1, 53.85], [0.94, 7.1, 52.29], [2.78, 7.11, 50.73], [3.72, 5.55, 47.7], [1.88, 5.55, 46.13], [3.72, 5.55, 44.57], [1.87, 5.55, 41.44], [2.8, 7.1, 39.88], [1.87, 5.55, 38.32], [2.83, 7.09, 35.18], [1.0, 7.11, 33.62], [2.85, 7.1, 32.02], [0.01, 11.75, 53.85], [3.71, 11.75, 52.29], [0.01, 11.76, 50.73], [0.95, 10.2, 47.7], [4.65, 10.2, 46.13], [0.95, 10.2, 44.57], [4.64, 10.2, 41.44], [0.03, 11.75, 39.88], [4.64, 10.2, 38.32], [0.07, 11.76, 35.25], [3.78, 11.76, 33.68], [0.07, 11.76, 32.11], [2.78, 10.2, 53.85], [0.94, 10.2, 52.29], [2.78, 10.21, 50.73], [3.72, 8.65, 47.7], [1.88, 8.65, 46.13], [3.72, 8.65, 44.57], [1.87, 8.65, 41.44], [2.8, 10.2, 39.88], [1.87, 8.65, 38.32], [2.84, 10.19, 35.24], [0.99, 10.21, 33.69], [2.82, 10.22, 32.11], [2.78, 0.9, 53.85], [0.94, 0.9, 52.29], [2.78, 0.91, 50.73], [3.72, 11.75, 47.7], [1.88, 11.75, 46.13], [3.72, 11.75, 44.57], [1.87, 11.75, 41.44], [2.8, 0.9, 39.88], [1.87, 11.75, 38.32], [2.85, 0.92, 35.23], [1.01, 0.9, 33.68], [2.84, 0.89, 32.1]], "largest_force_eV_per_A": 0.067}, "notes_on_the_results": {"warnings": ["Alone, the slab of CoAsS has states deep in its gap, as a face that isn't fully reconstructed does. Its bare levels, the dipole and the work may therefore be far from a real surface's, and so may the line-up where the crystals hardly bond.", "The joined cell has next to no gap in r²SCAN, so the offsets depend on how the states there are filled."]}, "run_times": ["structure search with the learned potential PET-MAD and D3 (204 atoms): 339 s on 16 vCPUs (AMD EPYC).", "r²SCAN+rVV10 potentials and edges of a bulk crystal in our DFT code, 2 runs (3 to 12 atoms): 9 to 11 s each on 16 vCPUs (AMD EPYC, Intel Xeon).", "HSE06 band edges of a bulk crystal in our DFT code, 2 runs (3 to 12 atoms): 16 to 17 s each on 16 vCPUs (AMD EPYC).", "r²SCAN+rVV10 relaxation of a slab in our DFT code, 3 runs (96 to 204 atoms): 37 to 1,680 s each on 16 vCPUs (AMD EPYC).", "r²SCAN+rVV10 single point of a slab in our DFT code, 3 runs (96 to 204 atoms): 46 to 338 s each on 16 vCPUs (AMD EPYC, Intel Xeon)."]}